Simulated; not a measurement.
{"formula": "La3Bi13Ti12O48", "space_group": "P1", "property": "orbital make-up of the electronic states", "method": {"name": "r²SCAN, with Löwdin's projections of the states", "program": "our DFT code", "known_error": "In our tests on 61 crystals, our DFT code and VASP agreed within 0.05 eV on a centre and 1 point on a share nine times in ten, but another choice of orbitals often changes a share by 10 to 60% of itself, and typically moves a centre by 0.1 eV, or by 0.3 for an early metal's d and 0.7 for a metal's p."}, "notes": ["Our DFT code projects the states on free atoms' orbitals, made orthogonal by Löwdin's method, and our own script averages over energy, so counts and shares are approximate.", "A shell's centre is the mean energy of the middle 80% of its filled states, over all its element's atoms, and its marks are the means around their 10% and 90% points. Its count includes its share of the bonds, so a formally empty shell has one too.", "What a shell has below the lowest energy that is counted, as in the 2s bands of N, O and F, is left out, so its count can be short.", "Energies are from the valence-band top, and states are counted down to −12 eV, or −17 for Bi 6s. A shell may have gaps between its marks, so its centre is a mean and needn't be a level. Weight in a distant band can pull a mark far out, and the centre too.", "The shares of the highest filled and the lowest empty state are means over any states that are degenerate with them. Those within 0.3 eV can differ, since a flatter band nearby can outweigh that state.", "The rest of the states lies in shells that aren't named, such as most elements' outer s, or in no orbital, as between the atoms. Most metals' empty p shells aren't projected on, so their neighbours' counts and shares take in part of that weight.", "The d shell of La is wide enough to take in part of the neighbours' states, so its weight in the filled states can be too high.", "The f shell of La is empty in the free atom, so its count is mixed in from other states, and its weight in the filled states depends much on the projection.", "These states are calculated without spin–orbit coupling, which would split Bi 6p."], "structure": {"cell": {"a": 5.434, "b": 10.818, "c": 16.824, "alpha": 89.97, "beta": 80.91, "gamma": 89.84}, "sites": [["La", "1a", -0.0001, 0.0015, 0.0004], ["La", "1a", 0.0002, 0.5037, 0.002], ["La", "1a", 0.4983, 0.2551, 0.9995], ["Bi", "1a", 0.1839, 0.0069, 0.7385], ["Bi", "1a", 0.1883, 0.5075, 0.7408], ["Bi", "1a", 0.3438, 0.994, 0.4494], ["Bi", "1a", 0.346, 0.4937, 0.4497], ["Bi", "1a", 0.4209, 0.7435, 0.2966], ["Bi", "1a", 0.4227, 0.2442, 0.2957], ["Bi", "1a", 0.5306, 0.7596, 0.0143], ["Bi", "1a", 0.6866, 0.2508, 0.7387], ["Bi", "1a", 0.6869, 0.7487, 0.7402], ["Bi", "1a", 0.845, 0.2652, 0.4499], ["Bi", "1a", 0.8448, 0.7651, 0.4497], ["Bi", "1a", 0.9214, 0.0161, 0.2954], ["Bi", "1a", 0.9244, 0.5149, 0.2957], ["Ti", "1a", 0.074, 0.2541, 0.874], ["Ti", "1a", 0.0738, 0.7525, 0.8726], ["Ti", "1a", 0.1983, 0.7538, 0.6164], ["Ti", "1a", 0.1996, 0.2551, 0.6159], ["Ti", "1a", 0.4336, 0.0081, 0.1286], ["Ti", "1a", 0.4332, 0.5014, 0.1296], ["Ti", "1a", 0.5717, 0.507, 0.8752], ["Ti", "1a", 0.5748, 0.002, 0.8727], ["Ti", "1a", 0.6969, 0.0025, 0.6166], ["Ti", "1a", 0.6995, 0.5026, 0.6163], ["Ti", "1a", 0.9349, 0.2531, 0.1277], ["Ti", "1a", 0.9461, 0.7523, 0.1311], ["O", "1a", -0.0003, 0.2785, 0.9888], ["O", "1a", 0.0882, 0.7162, 0.7543], ["O", "1a", 0.0904, 0.2195, 0.7561], ["O", "1a", 0.1083, 0.1337, 0.3728], ["O", "1a", 0.1079, 0.3839, 0.373], ["O", "1a", 0.1091, 0.8837, 0.3726], ["O", "1a", 0.11, 0.6336, 0.3732], ["O", "1a", 0.1744, 0.8852, 0.1131], ["O", "1a", 0.1803, 0.3826, 0.1145], ["O", "1a", 0.2011, 0.6318, 0.0976], ["O", "1a", 0.2052, 0.1307, 0.0933], ["O", "1a", 0.2422, 0.2809, 0.5113], ["O", "1a", 0.2427, 0.7812, 0.512], ["O", "1a", 0.2446, 0.604, 0.8836], ["O", "1a", 0.2614, 0.1108, 0.892], ["O", "1a", 0.3333, 0.8638, 0.8594], ["O", "1a", 0.3489, 0.3577, 0.8616], ["O", "1a", 0.374, 0.0314, 0.2337], ["O", "1a", 0.3737, 0.527, 0.235], ["O", "1a", 0.3781, 0.6036, 0.6263], ["O", "1a", 0.3773, 0.1038, 0.6253], ["O", "1a", 0.4396, 0.8644, 0.6514], ["O", "1a", 0.4443, 0.3626, 0.65], ["O", "1a", 0.4957, 0.4793, 0.9882], ["O", "1a", 0.5155, 0.9746, 0.987], ["O", "1a", 0.5849, 0.041, 0.7551], ["O", "1a", 0.5894, 0.5359, 0.7546], ["O", "1a", 0.6073, 0.8742, 0.3729], ["O", "1a", 0.6079, 0.1242, 0.3729], ["O", "1a", 0.6084, 0.374, 0.3727], ["O", "1a", 0.6093, 0.6244, 0.3734], ["O", "1a", 0.6691, 0.8684, 0.1146], ["O", "1a", 0.6809, 0.3737, 0.114], ["O", "1a", 0.7019, 0.6255, 0.0965], ["O", "1a", 0.7037, 0.1237, 0.0949], ["O", "1a", 0.7427, 0.476, 0.5115], ["O", "1a", 0.7438, 0.9757, 0.512], ["O", "1a", 0.7487, 0.6499, 0.8856], ["O", "1a", 0.7616, 0.145, 0.8889], ["O", "1a", 0.8461, 0.398, 0.8633], ["O", "1a", 0.8453, 0.8957, 0.8531], ["O", "1a", 0.8744, 0.2257, 0.2332], ["O", "1a", 0.8778, 0.6526, 0.6259], ["O", "1a", 0.8823, 0.7293, 0.2361], ["O", "1a", 0.8781, 0.152, 0.6271], ["O", "1a", 0.9392, 0.8919, 0.6518], ["O", "1a", 0.9427, 0.392, 0.6501], ["O", "1a", 0.968, 0.7761, 0.9866]], "relaxed_in": "r²SCAN", "starting_structure": "a guess, made by putting other elements into another crystal's structure, and relaxing or resizing it with learned potentials"}, "values": {"filled_shells": {"La 5d": {"electrons_per_atom": 1.1, "centre_eV": -2.86, "lower_mark_eV": -4.4, "upper_mark_eV": -1.0}, "La 4f": {"electrons_per_atom": 0.2, "centre_eV": -1.83, "lower_mark_eV": -3.8, "upper_mark_eV": -0.6}, "Bi 6s": {"electrons_per_atom": 1.8, "centre_eV": -8.08, "lower_mark_eV": -9.9, "upper_mark_eV": -1.0}, "Bi 6p": {"electrons_per_atom": 1.3, "centre_eV": -3.6, "lower_mark_eV": -5.0, "upper_mark_eV": -1.3}, "Ti 3d": {"electrons_per_atom": 2.0, "centre_eV": -3.16, "lower_mark_eV": -4.6, "upper_mark_eV": -1.4}, "O 2p": {"electrons_per_atom": 4.9, "centre_eV": -2.41, "lower_mark_eV": -4.5, "upper_mark_eV": -0.7}}, "shares_within_0.3_eV_of_the_valence_band_top_percent": {"O 2p": 82, "Bi 6s": 11, "Ti 3d": 2, "Bi 6p": 2, "the rest": 2}, "shares_within_0.3_eV_of_the_conduction_band_bottom_percent": {"Ti 3d": 92, "O 2p": 5, "La 4f": 1, "La 5d": 1, "Bi 6p": 1, "the rest": 1}, "shares_of_the_highest_filled_state_percent": {"O 2p": 87, "Bi 6s": 8, "Ti 3d": 1, "Bi 6p": 1, "the rest": 2}, "shares_of_the_lowest_empty_state_percent": {"Ti 3d": 96, "O 2p": 1, "La 4f": 1, "La 5d": 1, "Bi 6p": 1, "the rest": 1}}, "ground_state": {"method": "r²SCAN", "program": "our DFT code", "energy_above_hull_meV_per_atom": 0, "magnetic_order": "none"}, "notes_on_the_results": {"notes": ["The remaining notes are on the crystal's structure and ground state.", "Without spin–orbit coupling, a wide gap in r²SCAN of an oxide of Bi is typically within about 10% of the measured edge of absorption."]}, "run_times": {"this_property": ["Our DFT code, r²SCAN single point with density of states (76 atoms, 45 k-points, 220-point k-mesh for the density of states): 59 min on 16 vCPUs (Intel Xeon)."]}}